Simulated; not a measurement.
{"series": "Adsorption of C4F6 on bixbyite In₂O₃(111)", "what_changes": "how the surface is ended", "about": "These values are gathered from the members' own records, and the series may have further members that aren't given here. A pair of members is compared in the methods that have both. The methods disagree on it if two put it in opposite orders, each by more than any stated margin, and it's otherwise too close to tell if one is within that margin. Signs are counted likewise. A percentage is null where the mean size is within the margin. Agreement between methods doesn't show that they're right.", "quantities": [{"quantity": "adsorption energy, in eV", "methods_and_checks": ["Plane-wave PAW DFT, with one adsorbate in a periodic slab's cell. A learned potential proposed the poses, r²SCAN+rVV10 relaxed the best, and the other functionals took its lowest structure, which they relaxed again on metals and left as it was elsewhere, so another form may be lower in them. Each value is for the lowest structure found in which the adsorbate stays whole, counted from the clean slab and the free adsorbate, and is negative for binding. A member that reacted in every start, or in effect in its lowest structure, is missing. Reactions weren't searched for and no barrier was calculated, so a member with no remark on a lower product may be only metastable too. Members can also differ in their cell, as each one's coverage shows, and unlike surfaces in their slab's thickness and in how fully they're ended."], "members": [{"member": "bare bixbyite In₂O₃(111)", "note": "0.6 per nm²; C bonded to the surface's O at 1.35 Å, with 1 In–O bond of the slab opened; on a denser k-mesh than usual; this state may have a partly filled band, so its energy may depend more than usual on the coverage; its class is unchecked against measurements; its own record has a doubt", "r²SCAN+rVV10": -3.06, "rev-vdW-DF2": -3.07, "RPBE-D3": -2.52}, {"member": "fluorinated bixbyite In₂O₃(111), with 3.4 bridging F per nm²", "note": "0.6 per nm²; C bonded to the surface's O at 1.32 Å, with 1 In–O bond of the slab opened; on a denser k-mesh than usual; this state may have a partly filled band, so its energy may depend more than usual on the coverage; its class is unchecked against measurements; its own record has a doubt", "r²SCAN+rVV10": -1.89, "rev-vdW-DF2": -1.87, "RPBE-D3": -1.22}, {"member": "hydroxylated bixbyite In₂O₃(111), with 3.4 bridging OH per nm²", "note": "0.6 per nm²; C bonded to the surface's O at 1.33 Å, hydrogen-bonded, with 2 In–O bonds of the slab opened; on a denser k-mesh than usual; this state may have a partly filled band, so its energy may depend more than usual on the coverage; its class is unchecked against measurements; its own record has a doubt", "r²SCAN+rVV10": -2.33, "rev-vdW-DF2": -2.23, "RPBE-D3": -1.41}], "agreement": {"margin": 0.05, "all methods": {"on_each_member's_sign": {"agree": 3, "disagree": 0}, "on_each_pair's_order": {"agree": 3, "disagree": 0}}, "rev-vdW-DF2 against r²SCAN+rVV10": {"on_each_member's_sign": {"agree": 3, "disagree": 0}, "on_each_pair's_order": {"agree": 3, "disagree": 0}, "mean_difference": 0.0367, "mean_absolute_difference_as_percent_of_the_mean_size": 1.8, "mean_absolute_difference_in_changes_between_members_as_percent_of_their_mean_size": 9.4}, "RPBE-D3 against r²SCAN+rVV10": {"on_each_member's_sign": {"agree": 3, "disagree": 0}, "on_each_pair's_order": {"agree": 3, "disagree": 0}, "mean_difference": 0.71, "mean_absolute_difference_as_percent_of_the_mean_size": 29.3, "mean_absolute_difference_in_changes_between_members_as_percent_of_their_mean_size": 32.5}}}]}